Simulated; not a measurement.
{"material": "P4/mmm TiAl(001) on I-42m Cu₂HgSiTe₄(001)", "family": "metals on semiconductors and insulators", "design": {"substrate": "Cu2HgSiTe4", "film": "TiAl", "fit": 1}, "method": "One abrupt interface between two stoichiometric slabs in vacuum, at 0 K, with the film strained to the substrate. Each crystal was relaxed beforehand in r²SCAN+rVV10 in VASP. The learned potential PET-MAD ranked its faces and endings, and with D3 chose the arrangement, and but for a ferromagnet set the film's thinning and inner displacements and each slab's far face, which DFT holds as they are. r²SCAN+rVV10 in our DFT code (PAW, 480 eV, dipole correction) relaxed up to 6 Å on each side of the interface, and the same atoms of each slab alone, for up to three pairs of endings. The values are those of the pair with the highest work of separation less what its two cuts cost in the potential. Band edges are those of the unstrained bulk crystals in HSE06, plus any spin–orbit shift from r²SCAN in VASP, lined up by the atoms' potentials in each slab's middle, and followed to the interface along any field there.", "check_against_measurements": {"summary": "The barriers were compared with published measurements on 249 pairs, whatever face was measured and with a pair's two barriers related by its measured gap, and were 0.45 eV off for electrons and 0.53 for holes (root mean square), with the largest misses on wide gaps. Their differences between two substrates under one metal beat predicting none, though for electrons only narrowly without the gaps of over 5 eV, but those between two metals on one substrate didn't: they were 0.44 eV off against 0.38, though 70% of those measured at 0.2 eV or more had the right sign. The works were compared with those of 62 pairs, mostly from liquid drops on ceramics or glass and then raised by 28% (the median by which the solid metals' calculated surface energies exceed their liquids' measured surface tensions), and were 0.76 J/m² too high on average, most of all on nitrides, SiC and diamond, and their differences were worse than predicting none (1.04 against 0.54 J/m²). The dipole is unchecked. Where two metals' barriers were calculated to differ by 0.65 eV or more, the measured difference was typically a third of that, so a ranking of metals is the calculation's, and may not hold in real contacts. The 25 electron barriers that were calculated at 0.6 eV or less, with 1.5 eV or more for holes, were 0.5 eV too low on average. About a fifth of the library was added after this comparison: most of its magnets, ordered alloys and semimetals, every crystal of over 24 atoms, and those with Pr, Nd or a noble gas. Eleven electron barriers with those metals, seven of them Cr's, were then 0.77 eV off, or 0.43 without Cr on BN, which was 2.2 eV too low. Three more were stopped unfinished.", "properties": {"electron barrier": {"bar": "missed, with an error in a change of substrate of 0.63 eV, against a bar of 0.40 and 1.31 for predicting no change", "least_change_taken_as_resolved": "0.65 eV"}, "hole barrier": {"bar": "missed, with an error in a change of substrate of 0.80 eV, against a bar of 0.40 and 1.71 for predicting no change", "least_change_taken_as_resolved": "0.8 eV"}}, "failed": {"a barrier's change between two metals on one substrate": "an error of 0.44 eV, against a bar of 0.40 and 0.38 for predicting no change", "work of separation": "an error in a change of 1.04 J/m², against a bar of 0.45 and 0.54 for predicting no change"}}, "warnings": ["Spin–orbit coupling may close or invert Cu₂HgSiTe₄'s gap, which these edges don't allow for, so they may be out by a few tenths of an eV.", "Nothing tests whether the two crystals would react, or whether this interface could be grown. Other faces, endings or oxygen contents can give very different values."], "caution": "Some of these results are doubtful; see the notes after them.", "substrate": {"formula": "Cu2HgSiTe4", "space_group": "I-42m", "lattice_lengths_A": [6.121, 6.121, 11.793], "face": "(001)", "cells_in_the_ending": 1, "outer_planes_before_relaxing": "Cu, Te₂ at 1.4 Å, HgSi at 2.9 Å", "hse06_gap_eV": 0.69, "spin_orbit_coupling_included": true, "bare_ionisation_energy_eV": 4.79, "bare_electron_affinity_eV": 4.1}, "film": {"formula": "TiAl", "space_group": "P4/mmm", "lattice_lengths_A": [2.806, 2.806, 4.061], "face": "(001)", "cells_in_the_ending": 1, "outer_planes_before_relaxing": "Ti, Al at 2.0 Å", "bare_work_function_eV": 4.63}, "fit": "5 cells of TiAl(001) on 1 of Cu₂HgSiTe₄(001), with [2-10] along [100], in 37.5 Å² and 62 atoms; the film is strained by −2.5% and −2.5% in the plane and +2.7% along its normal", "values": {"electron_barrier_eV": 0.22, "hole_barrier_eV": 0.47, "work_of_separation_J_per_m2": 2.92, "shortest_distance_across_A": 2.51, "interface_dipole_eV": 0.3}, "standard_errors": {"electron_barrier_eV": 0.2, "hole_barrier_eV": 0.2}, "definitions": {"electron_barrier_eV": "The substrate's conduction edge less the Fermi level.", "hole_barrier_eV": "The Fermi level less the substrate's valence edge.", "work_of_separation_J_per_m2": "The energy to part the interface into two relaxed slabs, with the film still strained.", "shortest_distance_across_A": "The shortest distance between an atom of the substrate and one of the film.", "interface_dipole_eV": "How far joining raises the film's levels against the substrate's, from where a common vacuum level puts them.", "standard_errors": "Rough allowances for tied endings, a field in a slab or charge in r²SCAN's bands. They aren't statistical, and leave out the method's own error."}, "search": ["the learned potential PET-MAD, with D3's dispersion, relaxed 32 placings of 2 pairs of endings, and has a work of separation of 3.09 J/m² for this one", "Cu₂HgSiTe₄ ends, before relaxing and in one cell of its face, in Cu, Te₂ at 1.4 Å, HgSi at 2.9 Å", "TiAl ends, before relaxing and in one cell of its face, in Ti, Al at 2.0 Å"], "other_endings": [], "bonding": "shortest distance across 2.51 Å (Ti–Si, the film's atom first); contacts within 1.17 times their covalent radii and 0.7 Å of both atoms' shortest: Ti–Si 10.7 per nm² at 2.51–2.87 Å, Ti–Te 21.4 per nm² at 2.65–3.02 Å, Ti–Cu 10.7 per nm² at 2.73–2.80 Å", "structure": {"cell_A": [[6.121, 0.0, 0.0], [0.0, 6.121, 0.0], [0.0, 0.0, 46.08]], "symbols": "Cu Te Te Hg Si Te Te Cu Cu Te Te Hg Si Te Te Cu Cu Te Te Hg Si Te Te Cu Cu Te Te Hg Si Te Te Cu Al Ti Al Ti Al Ti Al Ti Al Ti Al Ti Al Ti Al Ti Al Ti Al Ti Al Ti Al Ti Al Ti Al Ti Al Ti", "substrate_atoms": 32, "positions_from_the_learned_potential_A": [[3.06, 0.05, 6.7], [1.2, 4.62, 6.73], [4.97, 1.53, 6.73], [3.05, 3.05, 8.22], [6.12, 6.12, 8.39], [4.69, 4.71, 9.94], [1.43, 1.41, 9.95], [6.12, 3.06, 11.3], [3.06, 6.12, 11.3], [4.46, 1.66, 12.65], [1.66, 4.46, 12.65], [0.0, 0.0, 14.24], [3.06, 3.06, 14.24], [1.66, 1.66, 15.84], [4.46, 4.46, 15.84], [3.06, 0.0, 17.19], [0.0, 3.06, 17.19], [1.4, 4.72, 18.54], [4.72, 1.4, 18.54], [3.06, 3.06, 20.14], [0.0, 0.0, 20.14], [4.72, 4.72, 21.74], [1.4, 1.4, 21.74], [6.12, 3.06, 23.09], [3.06, 6.12, 23.09], [4.3, 2.03, 24.63], [1.87, 4.19, 24.52], [5.94, 6.01, 24.36], [1.83, 3.95, 27.28], [1.01, 0.77, 27.09], [4.23, 5.32, 27.06], [5.53, 2.94, 27.1], [0.68, 0.48, 39.38], [1.29, 2.32, 37.39], [0.68, 0.48, 35.3], [1.29, 2.32, 33.23], [0.67, 0.49, 31.16], [1.29, 2.38, 29.15], [1.9, 4.15, 39.38], [2.52, 5.99, 37.39], [1.91, 4.16, 35.3], [2.52, 5.99, 33.22], [1.9, 4.16, 31.18], [2.53, 5.98, 29.17], [4.35, 5.38, 39.38], [4.97, 1.09, 37.39], [4.35, 5.38, 35.3], [4.97, 1.09, 33.24], [4.37, 5.37, 31.16], [4.98, 1.09, 29.08], [5.58, 2.93, 39.38], [0.07, 4.77, 37.39], [5.58, 2.93, 35.3], [0.07, 4.77, 33.24], [5.57, 2.94, 31.16], [0.07, 4.78, 29.03], [3.13, 1.71, 39.38], [3.74, 3.54, 37.39], [3.13, 1.71, 35.3], [3.75, 3.54, 33.23], [3.14, 1.7, 31.16], [3.72, 3.49, 29.13]], "relaxed_positions_A": [[3.06, 0.05, 6.7], [1.2, 4.62, 6.73], [4.97, 1.53, 6.73], [3.05, 3.05, 8.22], [6.12, 6.12, 8.39], [4.69, 4.71, 9.94], [1.43, 1.41, 9.95], [6.12, 3.06, 11.3], [3.06, 6.12, 11.3], [4.46, 1.66, 12.65], [1.66, 4.46, 12.65], [0.0, 0.0, 14.24], [3.06, 3.06, 14.24], [1.66, 1.66, 15.84], [4.46, 4.46, 15.84], [3.06, 0.0, 17.19], [0.0, 3.06, 17.19], [1.4, 4.72, 18.54], [4.72, 1.4, 18.54], [3.06, 3.06, 20.14], [0.0, 0.0, 20.14], [4.72, 4.72, 21.74], [1.4, 1.4, 21.74], [6.12, 3.06, 23.09], [3.06, 6.12, 23.09], [4.31, 2.0, 24.6], [1.86, 4.18, 24.52], [6.0, 6.04, 24.35], [1.83, 3.95, 27.3], [0.98, 0.76, 27.11], [4.23, 5.29, 27.07], [5.56, 2.97, 27.15], [0.68, 0.49, 39.43], [1.29, 2.32, 37.44], [0.68, 0.49, 35.35], [1.29, 2.33, 33.29], [0.67, 0.48, 31.22], [1.28, 2.39, 29.17], [1.9, 4.16, 39.43], [2.51, 5.99, 37.44], [1.9, 4.16, 35.35], [2.51, 6.0, 33.28], [1.89, 4.17, 31.23], [2.53, 5.98, 29.19], [4.35, 5.38, 39.43], [4.96, 1.1, 37.44], [4.35, 5.38, 35.35], [4.97, 1.09, 33.28], [4.36, 5.38, 31.21], [4.99, 1.08, 29.13], [5.57, 2.93, 39.43], [0.07, 4.77, 37.44], [5.57, 2.93, 35.35], [0.06, 4.77, 33.31], [5.58, 2.94, 31.21], [0.07, 4.79, 29.1], [3.12, 1.71, 39.43], [3.74, 3.55, 37.44], [3.13, 1.71, 35.35], [3.74, 3.54, 33.28], [3.14, 1.71, 31.2], [3.71, 3.51, 29.17]], "largest_force_eV_per_A": 0.028}, "notes_on_the_results": {"known_limit": "An outer plane is only partly filled on Cu₂HgSiTe₄(001) (which keeps Cu of a plane of Cu₂). Such a face's bare levels may be far from a real surface's, and so may the line-up where the crystals hardly bond. Against measurements of liquid metals on crystals with a gap, this method's works of separation did worse than predicting no change. They are those of ideal, clean faces, and can be many times the measured ones, above all on diamond, SiC and nitrides. Our DFT code often warns that a k-mesh, which is shifted off Γ, lacks the crystal's symmetry. For 107 bulk crystals with that warning, the HSE06 gaps were within 0.1 eV of VASP's. Its effect on the slabs is untested. ", "warnings": ["The Fermi level has reached r²SCAN's own conduction band, whose carriers hold it back, so the barriers are less sure. The edges are read just behind the relaxed atoms.", "The interface has rearranged, moving an atom of Si in Cu₂HgSiTe₄ by 2.0 Å. The work includes that, and another search could end elsewhere."]}, "run_times": ["structure search with the learned potential PET-MAD and D3 (62 atoms): 149 s on 16 vCPUs (AMD EPYC).", "r²SCAN+rVV10 potentials and edges of a bulk crystal in our DFT code (8 atoms): 10 s on 16 vCPUs (AMD EPYC).", "HSE06 band edges of a bulk crystal in our DFT code (8 atoms): 24 s on 16 vCPUs (AMD EPYC).", "r²SCAN+rVV10 relaxation of a slab in our DFT code, 3 runs (30 to 62 atoms): 47 to 200 s each on 16 vCPUs (AMD EPYC, Intel Xeon).", "r²SCAN+rVV10 single point of a slab in our DFT code, 3 runs (30 to 62 atoms): 36 to 219 s each on 16 vCPUs (AMD EPYC, Intel Xeon)."]}